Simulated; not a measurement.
{"reaction": "Al(N(CH3)2)3 + CH3OH → Al(N(CH3)2)2(CH3O) + HN(CH3)2", "what": "Protolysis in the gas: the CH3O of CH3OH takes the place of N(CH3)2 on Al, and that leaves with its H.", "about": "One reaction of two uncharged molecules in the gas. The first is a precursor for atomic layer or chemical vapour deposition, a fragment of one or the product of its earlier exchanges, and the other a co-reactant, etchant, by-product or radical that it may meet. Such reactions run where doses overlap, and are only analogues of those on a surface. The reaction was listed by rule, so the same pair may react faster in another way, and its molecules may never have been made. Each is taken as a monomer, though some, such as BH3 and many of Al's, dimerise. Formulas show which atoms are joined, and no multiple bonds.", "method": {"program": "PySCF 2.15.1, in Gaussian basis sets with density fitting. Elements beyond Kr have scalar-relativistic core potentials, and lighter ones no relativity.", "search": "The learned potential OrbMol-v2 searched each molecule's shapes, conformers and spins. It sought the path from random guesses with the bonds half made, and by drawing the free molecules together, and followed each saddle down on both sides. Isomers of one complex are taken to interconvert freely.", "structures": "The lowest few forms of each molecule and the lowest path's saddles were relaxed in ωB97X-D3(BJ), in def2-TZVP with def2-SVP on C and H. So were that path's intermediates, and the reactants' complex and the deepest one where the potential binds them by over 34 kJ/mol, in one whole spin. That functional also gave the harmonic vibrations (by finite differences), the dipoles, the Mayer bond orders and the Hirshfeld charges, whose free atoms are spherical, spin-restricted Hartree–Fock ones.", "energies": "Single points on those structures in def2-TZVPD, with no counterpoise correction. ωB97M-V is the main method, and each molecule has the spin that is lowest in it. Open shells are unrestricted, and so is a singlet saddle, pair's complex or molecule with a partly filled d shell, where ωB97X-D3(BJ) finds that lower. Those states were tested for stability only in that functional, from which the others start. The d⁰ molecules of Cr, Ru and Os were tested too, unless a doubt says otherwise, but are taken as open shells only where all four functionals prefer that by 8 kJ/mol or more, since exact exchange favours it. Other singlet molecules are restricted and untested. r²SCAN has no exact exchange, and usually puts barriers too low. Spin–orbit coupling is left out, but for the levels of free O, OH and halogen atoms, which are from separate first-order PBE0 runs in our DFT code.", "thermal_terms": "Ideal gases at 1 bar, of rigid rotors with unscaled harmonic vibrations, each in one conformer. The entropy of modes under about 100 cm⁻¹ is damped by Grimme's formula. All the methods share these terms.", "rates": "Transition-state theory from the free reactants over each saddle, with Eckart's tunnelling. That is in series with their meeting, as hard spheres 5 Å across, and with the products' parting, by detailed balance with such a meeting (or for a single product, with its falling apart at kT/h). They're forward rates, in the limit of high pressure, with any complex in a steady state. An error of 10 kJ/mol changes one eightfold at 300 °C. The shared entropies' error can be tenfold too, and isn't in the spread."}, "known_errors": ["Against measurements on small molecules, ωB97M-V missed three of our five marks. Its reaction enthalpies are off by 7 kJ/mol on average (8%) in 27 cases with no transition metal, which passed, and by 20 (24%) in 14 with one, which missed. Its 16 rates of abstraction are off threefold on average, which passed. Its 12 other rates are off twentyfold, and their changes between like cases by 106%, which missed. The worst are its only two of transition metals: Ti(NMe2)4 with NH3 is ten million times too slow, for no known reason, and Fe(CO)4 with H2, which changes spin, 20,000 times too fast. Its 20 activation energies are off by 7 kJ/mol (42%), which missed. In that order CCSD(T), which lacks that Ti case, is off by 6%, 16%, elevenfold, eightfold and 21%. Four more cases have no calculated rate. Nearly all the rates are of silanes and germanes, and none is of Mo, W, Ru, Rh or Ir, nor of an exchange between centres, a silylation, an addition to an oxo or a transfer of O.", "In 47 random cases with a rate, most of them small, a separate search from other random starts gave one over ten times higher in 1 (2%), by 300,000 times, and over ten times lower in 2.", "DFT refines only the potential's lowest saddle for a stage, unless that fails. "], "molecules": {"Al(N(CH3)2)3": {"spin": "singlet", "reacting_bonds": ["Al–N 1.78 Å, order 1.11"], "charges_e": ["Al +0.58"], "dipole_D": 0.0, "symmetry_number": 6}, "CH3OH": {"spin": "singlet", "reacting_bonds": ["H–O 0.96 Å, order 0.98"], "dipole_D": 1.78, "symmetry_number": 1}, "Al(N(CH3)2)2(CH3O)": {"spin": "singlet", "reacting_bonds": ["Al–O 1.70 Å, order 1.13"], "charges_e": ["Al +0.62"], "dipole_D": 1.06, "symmetry_number": 1}, "HN(CH3)2": {"spin": "singlet", "reacting_bonds": ["H–N 1.01 Å, order 0.98"], "dipole_D": 1.07, "symmetry_number": 1}}, "reaction_enthalpy_at_298_K_kJ_mol": {"ωB97M-V": -47.8, "PW6B95-D3(BJ)": -47.8, "PBE0-D3(BJ)": -45.5, "r²SCAN-D4": -49.2, "range": "3.7 kJ/mol, 8% of their mean size", "signs": "agree"}, "of_which_zero_point_kJ_mol": 2.7, "reaction_entropy_at_298_K_J_mol_K": 28.6, "ωB97M-V_reaction_free_energy_at_1_bar_kJ_mol": {"100 °C": -58.2, "200 °C": -60.7, "300 °C": -63.1, "400 °C": -65.4}, "paths": [{"whole_spin": "singlet", "tries": 88, "path": "The lowest found. A lower one may exist.", "stages": [{"no_barrier": "On the potential the free reactants can fall together into the products' complex with no barrier. ωB97X-D3(BJ) single points at 22 places on that approach, from +4 to -187 kJ/mol over those molecules in their lowest spins, show none over 4 kJ/mol, though one between two of them wouldn't show, and that functional and basis tend to bind more than ωB97M-V does."}], "lowest_complexes_found": [{"what": "the products' complex", "enthalpy_over_the_free_reactants_at_298_K_kJ_mol": {"ωB97M-V": -169.3, "PW6B95-D3(BJ)": -164.4, "PBE0-D3(BJ)": -165.8, "r²SCAN-D4": -170.6, "range": "6.2 kJ/mol, 4% of their mean size", "signs": "agree"}, "entropy_at_298_K_J_mol_K": -149.4, "parting": ["Al–N 2.03 Å, order 0.57", "H–O 2.79 Å, order 0.00"], "forming": ["Al–O 1.74 Å, order 1.05", "H–N 1.02 Å, order 0.94"], "charge_on_the_first_reactants_atoms_e": 0.15}, {"what": "the reactants' complex", "enthalpy_over_the_free_reactants_at_298_K_kJ_mol": {"ωB97M-V": -69.6, "PW6B95-D3(BJ)": -65.9, "PBE0-D3(BJ)": -66.3, "r²SCAN-D4": -69.4, "range": "3.7 kJ/mol, 5% of their mean size", "signs": "agree"}, "entropy_at_298_K_J_mol_K": -145.0, "parting": ["Al–N 1.81 Å, order 1.05", "H–O 0.97 Å, order 0.92"], "forming": ["Al–O 2.01 Å, order 0.48", "H–N 2.60 Å, order 0.00"], "charge_on_the_first_reactants_atoms_e": -0.27}]}], "rates": {"no_saddle": "The methods enter only by the reaction's free energy, so their agreement says nothing of the rate's error.", "°C": [100, 200, 300, 400], "log10_rate_constant_cm3_per_molecule_and_s": {"hard spheres": [-9.4, -9.3, -9.3, -9.2]}, "ωB97M-V_log10_chance_per_collision": [0.0, 0.0, 0.0, 0.0], "ωB97M-V_limited_at_300_°C_by": "the reactants' meeting, so this is only a ceiling, and the need to line up can make the real rate far lower"}, "run_times": ["search over shapes, conformers and spins, with the learned potential OrbMol-v2 (28 atoms): 123 s on 16 vCPUs (AMD EPYC).", "ωB97X-D3(BJ) relaxations and vibrations, and single points in four functionals, in PySCF (28 atoms): 1,302 s on 16 vCPUs (AMD EPYC).", "search over shapes, conformers and spins, with the learned potential OrbMol-v2, 3 runs (6 to 24 atoms): 12 to 122 s each on 4 vCPUs (AMD EPYC).", "ωB97X-D3(BJ) relaxations and vibrations, and single points in four functionals, in PySCF, 2 runs (6 to 10 atoms): 31 to 95 s each on 4 vCPUs (AMD EPYC).", "ωB97X-D3(BJ) relaxations and vibrations, and single points in four functionals, in PySCF (24 atoms): 1,906 s on 8 vCPUs (AMD EPYC).", "search for a reaction's path, with the learned potential OrbMol-v2 (34 atoms): 1,550 s on 16 vCPUs (AMD EPYC).", "ωB97X-D3(BJ) single points along a path, in PySCF (34 atoms): 744 s on 16 vCPUs (Intel Xeon).", "ωB97X-D3(BJ) relaxation of a complex, its vibrations, and single points in four functionals, in PySCF, 2 runs (34 atoms): 3,289 to 3,588 s each on 16 vCPUs (AMD EPYC)."]}